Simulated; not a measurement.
{"formula": "BaPt4Ga2", "space_group": "P4_2/mnm", "property": "orbital make-up of the electronic states", "method": {"name": "r²SCAN, with Löwdin's projections of the states", "program": "our DFT code", "known_error": "In our tests on 61 crystals, our DFT code and VASP agreed within 0.05 eV on a centre and 1 point on a share nine times in ten, but another choice of orbitals often changes a share by 10 to 60% of itself, and typically moves a centre by 0.1 eV, or by 0.3 for an early metal's d and 0.7 for a metal's p."}, "notes": ["Our DFT code projects the states on free atoms' orbitals, made orthogonal by Löwdin's method, and our own script averages over energy, so counts and shares are approximate.", "A shell's centre is the mean energy of the middle 80% of its filled states, over all its element's atoms, and its marks are the means around their 10% and 90% points. Its count includes its share of the bonds, so a formally empty shell has one too.", "Energies are from the Fermi level, and states are counted down to −12 eV, or −17 for Ba 5p, Ga 4s and Ga 4p. A shell may have gaps between its marks, so its centre is a mean and needn't be a level. Weight in a distant band can pull a mark far out, and the centre too.", "Densities of states are of both spins, and are converged to about 5%, except beside narrow peaks and in dips. Those at the Fermi level are averaged over about 0.1 eV, so beside a steep edge they take in its tail.", "The rest of the states lies in shells that aren't named, such as most elements' outer s, or in no orbital, as between the atoms. Most metals' empty p shells aren't projected on, so their neighbours' counts and shares take in part of that weight.", "The empty d shell of Ba is projected on for the shares, and not for the counts.", "The d shell of Ba is wide enough to take in part of the neighbours' states, so its weight at the Fermi level can be too high.", "These states are calculated without spin–orbit coupling, which would split Ba 5p and Pt 5d."], "values": {"filled_shells": {"Ba 5p": {"electrons_per_atom": 5.9, "centre_eV": -13.2, "lower_mark_eV": -13.5, "upper_mark_eV": -10.7}, "Pt 5d": {"electrons_per_atom": 9.1, "centre_eV": -3.18, "lower_mark_eV": -5.3, "upper_mark_eV": -1.3}, "Ga 4s": {"electrons_per_atom": 1.3, "centre_eV": -6.9, "lower_mark_eV": -9.3, "upper_mark_eV": -1.6}, "Ga 4p": {"electrons_per_atom": 2.2, "centre_eV": -3.79, "lower_mark_eV": -8.1, "upper_mark_eV": -0.9}}, "states_at_the_fermi_level_per_eV_per_atom": 0.47, "mean_states_per_eV_per_atom_in_ranges_from_the_fermi_level": {"−1.5 to 0 eV": 0.66, "−0.3 to 0 eV": 0.45, "0 to 0.3 eV": 0.4, "0 to 1.5 eV": 0.4}, "shares_at_the_fermi_level_percent": {"Pt 5d": 47, "Ga 4p": 22, "Ba 5d": 11, "Ga 4s": 8, "the rest": 12}, "states_at_the_fermi_level_per_eV_per_atom_of_its_element": {"Ba 5d": 0.36, "Pt 5d": 0.39, "Ga 4s": 0.13, "Ga 4p": 0.37}}, "structure": {"cell": {"a": 8.001, "c": 4.023}, "sites": [["Ba", "2a", 0, 0, 0], ["Pt", "8i", 0.1582, 0.5853, 0], ["Ga", "4f", 0.2727, 0.2727, 0]], "relaxed_in": "r²SCAN", "starting_structure": "a guess, made by putting other elements into a known structure and scaling its cell"}, "ground_state": {"method": "r²SCAN", "program": "our DFT code", "energy_above_hull_meV_per_atom": 96, "magnetic_order": "none"}, "notes_on_the_results": {"notes": ["Within 1.5 eV of the Fermi level the density of states, per eV and atom and averaged over about 0.1 eV, is highest (1.40) at −1.40 eV. Within 1.5 eV of the Fermi level it is lowest (0.25) at +0.45 eV."]}, "run_times": {"this_property": ["Our DFT code, r²SCAN single point with density of states, 2 runs (14 atoms, 225 k-points, 1,024-point k-mesh for the density of states): 20 to 25 s each on 16 vCPUs (AMD EPYC).", "Of these, the runs added for the analysis of the shells (methods run: r²SCAN) used 5.3 vCPU-minutes.", "Of these, the runs added for the analysis of the Fermi level (methods run: r²SCAN) used 6.7 vCPU-minutes.", "A calculation may also rest on runs that weren't added for it."]}}